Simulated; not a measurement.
{"material": "P-1 Te₃SeO₈(001) on F-43m BAs(110)", "family": "junctions of semiconductors and insulators", "design": {"substrate": "BAs", "film": "Te3SeO8", "fit": 1}, "method": "One abrupt interface between two stoichiometric slabs in vacuum, at 0 K, with the film strained to the substrate. Indices are on the axes of each space group's standard setting. Each crystal was relaxed beforehand in r²SCAN+rVV10 in VASP. The learned potential PET-MAD ranked its faces and endings, and with D3 chose the arrangement, and but for magnetic metals and some other magnets set the film's thinning and inner displacements and each slab's far face, which DFT holds as they are. r²SCAN+rVV10 in our DFT code (PAW, 480 eV, dipole correction) relaxed up to 6 Å on each side of the interface, and the same atoms of each slab alone, for up to three pairs of endings. The values are those of the pair with the highest work of separation less the cost of its two cuts, which is the potential's less what the bare slabs gain in DFT. Band edges are those of the unstrained bulk crystals in HSE06, plus any spin–orbit shift from r²SCAN in VASP, lined up by the atoms' potentials in each slab's middle, and followed to the interface along any field there.", "check_against_measurements": {"summary": "The valence offsets were compared with published measurements on 103 pairs, whatever face was measured, and the conduction offsets on 40, many of them derived from measured gaps. They were 0.91 and 0.93 eV off (root mean square). Half of the valence offsets were within 0.38 eV, but 19 missed by over 1 eV, and the worst by 3.9 eV. Sorted afterwards, those with a face that is said to be made neutral by a partly filled plane, or with a warning of a field, did no better than predicting no change, and those with a gap of over 6 eV were about 1.2 eV off. The work and the dipole are unchecked. About a fifth of the library was added after this comparison: most of its magnets, ordered alloys and semimetals, every crystal of over 24 atoms, and those with Pr, Nd or a noble gas.", "properties": {"valence offset": {"bar": "missed, with a mean error in a change of 0.92 eV, against a bar of 0.35 and 1.76 for predicting no change", "least_change_taken_as_resolved": "0.95 eV"}, "conduction offset": {"bar": "missed, with a mean error in a change of 0.70 eV, against a bar of 0.35 and 1.42 for predicting no change", "least_change_taken_as_resolved": "0.95 eV"}}}, "known_limit": "Our DFT code often warns that a k-mesh, which is shifted off Γ, lacks the crystal's symmetry. For 107 bulk crystals with that warning, the HSE06 gaps were within 0.1 eV of VASP's. Its effect on the slabs is untested.", "warnings": ["Nothing tests how far the two crystals would react in time, or whether this interface could be grown. Other faces, endings or oxygen contents can give very different values."], "caution": "Some of these results are doubtful; see the notes after them.", "substrate": {"formula": "BAs", "space_group": "F-43m", "lattice_lengths_A": [4.78, 4.78, 4.78], "face": "(110)", "cells_in_the_ending": 1, "outer_planes_before_relaxing": "BAs, BAs at 1.7 Å", "on_the_relaxed_bare_face": "each element's outermost atom lies at a depth of 0.0 Å for As and 0.5 Å for B", "hse06_gap_eV": 1.75, "r2scan_rvv10_gap_without_spin_orbit_coupling_eV": 1.34, "spin_orbit_coupling_included": true, "bare_ionisation_energy_eV": 5.45, "bare_electron_affinity_eV": 3.69}, "film": {"formula": "Te3SeO8", "space_group": "P-1", "lattice_lengths_A": [4.82, 6.884, 11.48], "face": "(001)", "cells_in_the_ending": 1, "outer_planes_before_relaxing": "SeO, O at 0.8 Å, TeO₂ at 1.5 Å, TeO₂ at 2.8 Å", "on_the_relaxed_bare_face": "each element's outermost atom lies at a depth of 0.0 Å for O, 0.2 Å for Se and 1.3 Å for Te", "note": "The lattice lengths are the unstrained crystal's, and the bare levels the strained film's.", "hse06_gap_eV": 3.92, "r2scan_rvv10_gap_without_spin_orbit_coupling_eV": 3.23, "spin_orbit_coupling_included": true, "bare_ionisation_energy_eV": 6.81, "bare_electron_affinity_eV": 2.89}, "fit": "2 cells of Te₃SeO₈(001) on 4 of BAs(110), with [100] along [001], in 64.6 Å² and 208 atoms; the film is strained by +4.6% and −0.8% in the plane and −1.4% along its normal", "values": {"valence_offset_eV": -2.95, "conduction_offset_eV": -0.79, "work_of_separation_J_per_m2": 0.32, "shortest_distance_across_A": 1.47, "interface_dipole_eV": -1.59, "alignment": "staggered (type II), with the lower conduction edge in Te₃SeO₈ and the higher valence edge in BAs"}, "standard_errors": {}, "definitions": {"valence_offset_eV": "The film's valence edge less the substrate's.", "conduction_offset_eV": "The film's conduction edge less the substrate's.", "work_of_separation_J_per_m2": "The energy to part the interface into two relaxed slabs, with the film still strained.", "shortest_distance_across_A": "The shortest distance between an atom of the substrate and one of the film.", "interface_dipole_eV": "How far joining raises the film's levels against the substrate's, from where a common vacuum level puts them."}, "search": ["the learned potential PET-MAD, with D3's dispersion, relaxed 32 placings, and has a work of separation of 0.44 J/m² for this one", "BAs ends, before relaxing and in one cell of its face, in BAs, BAs at 1.7 Å", "Te₃SeO₈ ends, before relaxing and in one cell of its face, in SeO, O at 0.8 Å, TeO₂ at 1.5 Å, TeO₂ at 2.8 Å"], "other_endings": [], "bonding": "shortest distance across 1.47 Å (O–B, the film's atom first); contacts within 1.17 times their covalent radii and 0.7 Å of both atoms' shortest: O–B 1.5 per nm² at 1.47 Å", "structure": {"cell_A": [[0.0, 4.78, 0.0], [-13.521, 0.0, 0.0], [0.0, 0.0, 60.48]], "symbols": "B As B As B As B As B As B As B As B As B As B As B As B As B As B As B As B As B As B As B As B As B As B As B As B As B As B As B As B As B As B As B As B As B As B As B As B As B As B As B As B As B As B As B As B As B As B As B As B As B As B As B As B As B As B As B As B As O Se O Te O O Te O O Te O O O O Te O O Te O O Te O Se O O Se O Te O O Te O O Te O O O O Te O O Te O O Te O Se O O Se O Te O O Te O O Te O O O O Te O O Te O O Te O Se O O Se O Te O O Te O O Te O O O O Te O O Te O O Te O Se O", "substrate_atoms": 112, "positions_from_the_learned_potential_A": [[-8.45, 2.12, 8.3], [-10.14, 1.12, 7.77], [-10.14, 4.78, 9.6], [-8.45, 3.61, 9.62], [-8.45, 2.38, 11.32], [-10.14, 1.19, 11.3], [-10.14, 0.0, 12.99], [-8.45, 3.59, 12.99], [-8.45, 2.39, 14.68], [-10.14, 1.2, 14.68], [-10.14, 0.0, 16.37], [-8.45, 3.59, 16.37], [-8.45, 2.39, 18.06], [-10.14, 1.2, 18.06], [-10.14, 4.78, 19.75], [-8.45, 3.59, 19.75], [-8.45, 2.39, 21.44], [-10.14, 1.2, 21.44], [-10.14, 0.0, 23.13], [-8.45, 3.59, 23.13], [-8.45, 2.39, 24.82], [-10.14, 1.2, 24.82], [-10.14, 4.77, 26.5], [-8.45, 3.58, 26.51], [-8.44, 2.38, 28.21], [-10.14, 1.23, 28.18], [-10.16, 4.53, 29.51], [-8.46, 3.54, 29.99], [-5.07, 2.12, 8.3], [-6.76, 1.12, 7.77], [-6.76, 4.78, 9.6], [-5.07, 3.61, 9.62], [-5.07, 2.38, 11.32], [-6.76, 1.19, 11.3], [-6.76, 0.0, 12.99], [-5.07, 3.59, 12.99], [-5.07, 2.39, 14.68], [-6.76, 1.2, 14.68], [-6.76, 0.0, 16.37], [-5.07, 3.59, 16.37], [-5.07, 2.39, 18.06], [-6.76, 1.2, 18.06], [-6.76, 4.78, 19.75], [-5.07, 3.59, 19.75], [-5.07, 2.39, 21.44], [-6.76, 1.2, 21.44], [-6.76, 0.0, 23.13], [-5.07, 3.59, 23.13], [-5.07, 2.39, 24.82], [-6.76, 1.2, 24.82], [-6.76, 4.77, 26.5], [-5.06, 3.57, 26.52], [-5.05, 2.38, 28.22], [-6.75, 1.22, 28.2], [-6.75, 4.51, 29.54], [-5.1, 3.5, 29.98], [-1.69, 2.12, 8.3], [-3.38, 1.12, 7.77], [-3.38, 4.78, 9.6], [-1.69, 3.61, 9.62], [-1.69, 2.38, 11.32], [-3.38, 1.19, 11.3], [-3.38, 0.0, 12.99], [-1.69, 3.59, 12.99], [-1.69, 2.39, 14.68], [-3.38, 1.2, 14.68], [-3.38, 0.0, 16.37], [-1.69, 3.59, 16.37], [-1.69, 2.39, 18.06], [-3.38, 1.2, 18.06], [-3.38, 4.78, 19.75], [-1.69, 3.59, 19.75], [-1.69, 2.39, 21.44], [-3.38, 1.2, 21.44], [-3.38, 0.0, 23.13], [-1.69, 3.59, 23.13], [-1.69, 2.39, 24.82], [-3.38, 1.2, 24.82], [-3.38, 4.78, 26.52], [-1.7, 3.57, 26.52], [-1.71, 2.38, 28.23], [-3.38, 1.17, 28.22], [-3.39, 4.73, 29.92], [-1.68, 3.5, 30.0], [-11.83, 2.12, 8.3], [-0.0, 1.12, 7.77], [-0.0, 4.78, 9.6], [-11.83, 3.61, 9.62], [-11.83, 2.38, 11.32], [-13.52, 1.19, 11.3], [0.0, 0.0, 12.99], [-11.83, 3.59, 12.99], [-11.83, 2.39, 14.68], [0.0, 1.2, 14.68], [0.0, 0.0, 16.37], [-11.83, 3.59, 16.37], [-11.83, 2.39, 18.06], [0.0, 1.2, 18.06], [0.0, 4.78, 19.75], [-11.83, 3.59, 19.75], [-11.83, 2.39, 21.44], [0.0, 1.2, 21.44], [0.0, 0.0, 23.13], [-11.83, 3.59, 23.13], [-11.83, 2.39, 24.82], [0.0, 1.2, 24.82], [-0.01, 4.77, 26.5], [-11.84, 3.58, 26.5], [-11.84, 2.39, 28.2], [-0.01, 1.22, 28.19], [-0.03, 4.52, 29.52], [-11.85, 3.54, 29.98], [-10.48, 2.24, 52.71], [-9.36, 0.96, 52.49], [-7.93, 1.75, 51.98], [-5.16, 0.78, 51.39], [-6.17, 3.94, 51.37], [-9.92, 0.21, 51.07], [-7.56, 3.02, 50.16], [-10.74, 2.72, 49.94], [-6.22, 1.69, 49.87], [-10.44, 1.13, 48.81], [-8.59, 1.63, 48.76], [-6.67, 3.9, 48.59], [-11.02, 2.19, 47.32], [-9.11, 4.44, 47.24], [-7.26, 0.23, 47.14], [-11.49, 4.42, 46.08], [-7.02, 3.4, 46.02], [-10.13, 3.13, 45.8], [-7.89, 1.11, 44.94], [-11.52, 2.16, 44.61], [-5.82, 2.96, 44.6], [-9.82, 4.39, 43.97], [-8.4, 0.42, 43.46], [-7.26, 3.92, 43.25], [-5.52, 1.97, 41.69], [-11.13, 3.08, 41.48], [-9.71, 3.88, 40.96], [-6.94, 2.93, 40.33], [-8.0, 1.34, 40.33], [-4.89, 0.01, 40.0], [-9.39, 0.36, 39.13], [-5.75, 2.48, 38.91], [-8.03, 3.86, 38.85], [-5.5, 0.87, 37.79], [-10.41, 3.83, 37.7], [-8.5, 1.31, 37.61], [-6.07, 2.05, 36.35], [-10.96, 1.88, 36.17], [-9.1, 2.39, 36.15], [-6.55, 4.3, 35.12], [-8.83, 0.76, 35.05], [-5.28, 2.95, 34.8], [-9.6, 3.23, 33.9], [-6.76, 2.04, 33.61], [-7.68, 0.37, 33.56], [-4.78, 4.37, 32.93], [-10.21, 2.5, 32.49], [-9.26, 1.07, 32.35], [-3.72, 4.63, 52.71], [-2.6, 3.35, 52.49], [-1.17, 4.14, 51.98], [-11.92, 3.17, 51.39], [-12.93, 1.55, 51.37], [-3.16, 2.6, 51.07], [-0.8, 0.63, 50.16], [-3.98, 0.33, 49.94], [-12.98, 4.08, 49.87], [-3.68, 3.52, 48.81], [-1.83, 4.02, 48.76], [-13.43, 1.51, 48.59], [-4.26, 4.58, 47.32], [-2.35, 2.05, 47.24], [-0.5, 2.62, 47.14], [-4.73, 2.03, 46.08], [-0.26, 1.01, 46.02], [-3.37, 0.74, 45.8], [-1.12, 3.5, 44.94], [-4.76, 4.55, 44.61], [-12.58, 0.57, 44.6], [-3.06, 2.0, 43.97], [-1.64, 2.81, 43.46], [-0.5, 1.53, 43.25], [-12.28, 4.36, 41.69], [-4.37, 0.69, 41.48], [-2.95, 1.49, 40.96], [-0.18, 0.54, 40.33], [-1.24, 3.73, 40.33], [-11.65, 2.4, 40.0], [-2.63, 2.75, 39.13], [-12.51, 0.09, 38.91], [-1.27, 1.47, 38.85], [-12.26, 3.26, 37.79], [-3.65, 1.44, 37.7], [-1.74, 3.7, 37.61], [-12.85, 4.36, 36.32], [-4.13, 4.25, 36.1], [-2.27, 4.71, 36.09], [-13.34, 1.71, 35.06], [-1.98, 3.17, 34.89], [-11.86, 0.44, 34.79], [-2.48, 0.79, 33.55], [-13.21, 4.28, 33.56], [-0.65, 2.65, 33.56], [-11.71, 1.79, 33.08], [-3.9, 1.01, 32.65], [-3.26, 0.87, 31.02]], "relaxed_positions_A": [[-8.45, 2.12, 8.3], [-10.14, 1.12, 7.77], [-10.14, 4.78, 9.6], [-8.45, 3.61, 9.62], [-8.45, 2.38, 11.32], [-10.14, 1.19, 11.3], [-10.14, 0.0, 12.99], [-8.45, 3.59, 12.99], [-8.45, 2.39, 14.68], [-10.14, 1.2, 14.68], [-10.14, 0.0, 16.37], [-8.45, 3.59, 16.37], [-8.45, 2.39, 18.06], [-10.14, 1.2, 18.06], [-10.14, 4.78, 19.75], [-8.45, 3.59, 19.75], [-8.45, 2.39, 21.44], [-10.14, 1.2, 21.44], [-10.14, 0.0, 23.13], [-8.45, 3.59, 23.13], [-8.45, 2.39, 24.82], [-10.14, 1.2, 24.82], [-10.14, 4.76, 26.49], [-8.44, 3.58, 26.52], [-8.44, 2.37, 28.2], [-10.14, 1.22, 28.18], [-10.14, 4.51, 29.49], [-8.45, 3.53, 30.0], [-5.07, 2.12, 8.3], [-6.76, 1.12, 7.77], [-6.76, 4.78, 9.6], [-5.07, 3.61, 9.62], [-5.07, 2.38, 11.32], [-6.76, 1.19, 11.3], [-6.76, 0.0, 12.99], [-5.07, 3.59, 12.99], [-5.07, 2.39, 14.68], [-6.76, 1.2, 14.68], [-6.76, 0.0, 16.37], [-5.07, 3.59, 16.37], [-5.07, 2.39, 18.06], [-6.76, 1.2, 18.06], [-6.76, 4.78, 19.75], [-5.07, 3.59, 19.75], [-5.07, 2.39, 21.44], [-6.76, 1.2, 21.44], [-6.76, 0.0, 23.13], [-5.07, 3.59, 23.13], [-5.07, 2.39, 24.82], [-6.76, 1.2, 24.82], [-6.75, 4.77, 26.5], [-5.06, 3.58, 26.52], [-5.05, 2.39, 28.22], [-6.74, 1.21, 28.2], [-6.73, 4.5, 29.53], [-5.09, 3.46, 30.04], [-1.69, 2.12, 8.3], [-3.38, 1.12, 7.77], [-3.38, 4.78, 9.6], [-1.69, 3.61, 9.62], [-1.69, 2.38, 11.32], [-3.38, 1.19, 11.3], [-3.38, 0.0, 12.99], [-1.69, 3.59, 12.99], [-1.69, 2.39, 14.68], [-3.38, 1.2, 14.68], [-3.38, 0.0, 16.37], [-1.69, 3.59, 16.37], [-1.69, 2.39, 18.06], [-3.38, 1.2, 18.06], [-3.38, 4.78, 19.75], [-1.69, 3.59, 19.75], [-1.69, 2.39, 21.44], [-3.38, 1.2, 21.44], [-3.38, 0.0, 23.13], [-1.69, 3.59, 23.13], [-1.69, 2.39, 24.82], [-3.38, 1.2, 24.82], [-3.38, 4.78, 26.53], [-1.7, 3.57, 26.53], [-1.69, 2.36, 28.21], [-3.38, 1.16, 28.26], [-3.36, 4.69, 29.94], [-1.66, 3.46, 30.01], [-11.83, 2.12, 8.3], [-0.0, 1.12, 7.77], [-0.0, 4.78, 9.6], [-11.83, 3.61, 9.62], [-11.83, 2.38, 11.32], [-13.52, 1.19, 11.3], [0.0, 0.0, 12.99], [-11.83, 3.59, 12.99], [-11.83, 2.39, 14.68], [0.0, 1.2, 14.68], [0.0, 0.0, 16.37], [-11.83, 3.59, 16.37], [-11.83, 2.39, 18.06], [0.0, 1.2, 18.06], [0.0, 4.78, 19.75], [-11.83, 3.59, 19.75], [-11.83, 2.39, 21.44], [0.0, 1.2, 21.44], [0.0, 0.0, 23.13], [-11.83, 3.59, 23.13], [-11.83, 2.39, 24.82], [0.0, 1.2, 24.82], [-0.0, 4.76, 26.49], [-11.83, 3.58, 26.51], [-11.83, 2.37, 28.17], [-0.01, 1.21, 28.18], [-0.02, 4.5, 29.5], [-11.84, 3.52, 29.97], [-10.49, 2.29, 52.67], [-9.37, 1.01, 52.45], [-7.94, 1.81, 51.94], [-5.17, 0.83, 51.36], [-6.18, 4.0, 51.34], [-9.93, 0.27, 51.03], [-7.57, 3.08, 50.13], [-10.75, 2.78, 49.91], [-6.23, 1.75, 49.84], [-10.45, 1.18, 48.78], [-8.6, 1.69, 48.72], [-6.68, 3.95, 48.56], [-11.03, 2.24, 47.29], [-9.12, 4.49, 47.21], [-7.28, 0.29, 47.11], [-11.51, 4.47, 46.05], [-7.03, 3.46, 45.99], [-10.14, 3.19, 45.77], [-7.9, 1.16, 44.91], [-11.54, 2.22, 44.58], [-5.83, 3.01, 44.57], [-9.83, 4.45, 43.94], [-8.41, 0.47, 43.43], [-7.27, 3.97, 43.22], [-5.53, 2.02, 41.66], [-11.14, 3.14, 41.45], [-9.72, 3.94, 40.92], [-6.96, 2.99, 40.3], [-8.01, 1.4, 40.29], [-4.9, 0.07, 39.97], [-9.4, 0.42, 39.1], [-5.76, 2.53, 38.88], [-8.04, 3.92, 38.82], [-5.51, 0.92, 37.76], [-10.43, 3.88, 37.67], [-8.51, 1.37, 37.58], [-6.06, 2.07, 36.32], [-10.97, 1.92, 36.17], [-9.12, 2.42, 36.1], [-6.6, 4.31, 35.11], [-8.85, 0.8, 35.04], [-5.29, 3.01, 34.76], [-9.58, 3.26, 33.92], [-6.79, 2.07, 33.63], [-7.69, 0.4, 33.56], [-4.84, 4.38, 32.99], [-10.21, 2.55, 32.49], [-9.31, 1.08, 32.37], [-3.73, 4.68, 52.67], [-2.61, 3.4, 52.45], [-1.18, 4.2, 51.94], [-11.93, 3.22, 51.36], [-12.94, 1.61, 51.34], [-3.17, 2.66, 51.03], [-0.81, 0.69, 50.13], [-3.99, 0.39, 49.91], [-12.99, 4.14, 49.84], [-3.69, 3.57, 48.78], [-1.84, 4.08, 48.72], [-13.44, 1.56, 48.56], [-4.27, 4.63, 47.29], [-2.36, 2.1, 47.21], [-0.52, 2.68, 47.11], [-4.74, 2.08, 46.05], [-0.27, 1.07, 45.99], [-3.38, 0.8, 45.77], [-1.14, 3.55, 44.91], [-4.78, 4.61, 44.58], [-12.59, 0.62, 44.57], [-3.07, 2.06, 43.94], [-1.65, 2.87, 43.43], [-0.51, 1.58, 43.22], [-12.29, 4.41, 41.66], [-4.38, 0.75, 41.45], [-2.96, 1.55, 40.92], [-0.2, 0.6, 40.3], [-1.25, 3.79, 40.29], [-11.66, 2.46, 39.97], [-2.64, 2.81, 39.1], [-12.52, 0.14, 38.88], [-1.28, 1.53, 38.82], [-12.27, 3.31, 37.76], [-3.66, 1.49, 37.67], [-1.75, 3.76, 37.58], [-12.86, 4.4, 36.3], [-4.15, 4.28, 36.1], [-2.3, 4.78, 36.06], [-13.36, 1.77, 35.05], [-1.98, 3.26, 34.87], [-11.9, 0.5, 34.76], [-2.64, 0.94, 33.68], [-13.26, 4.34, 33.55], [-0.69, 2.71, 33.55], [-11.71, 1.86, 33.11], [-3.97, 1.02, 32.62], [-3.09, 0.67, 31.18]], "largest_force_eV_per_A": 0.05}, "notes_on_the_results": {"warnings": ["The joined cell has rearranged, moving an atom of O in Te₃SeO₈ by 2.1 Å, and another search could end elsewhere."]}, "run_times": ["structure search with the learned potential PET-MAD and D3 (208 atoms): 570 s on 16 vCPUs (AMD EPYC).", "r²SCAN+rVV10 potentials and edges of a bulk crystal in our DFT code, 2 runs (2 to 24 atoms): 4 to 10 s each on 16 vCPUs (AMD EPYC).", "HSE06 band edges of a bulk crystal in our DFT code, 2 runs (2 to 24 atoms): 8 to 25 s each on 16 vCPUs (AMD EPYC, Intel Xeon).", "r²SCAN+rVV10 relaxation of a slab in our DFT code, 3 runs (96 to 208 atoms): 110 to 1,249 s each on 16 vCPUs (AMD EPYC, Intel Xeon).", "r²SCAN+rVV10 single point of a slab in our DFT code, 3 runs (96 to 208 atoms): 76 to 567 s each on 16 vCPUs (AMD EPYC, Intel Xeon)."]}